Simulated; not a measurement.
{"formula": "Sr2(AsO4)Br", "space_group": "Pbcm", "property": "effective masses", "method": {"name": "r²SCAN without spin–orbit coupling or phonons, as the bare bands' conductivity masses, averaged over each edge's carriers at 300 K", "program": "The DFT code and BoltzTraP2 26.3.1", "known_error": "In our tests against HSE06 with spin–orbit coupling, r²SCAN's mean masses were 8% off for the electrons of 12 semiconductors and 13% off for the holes of nine, which were mostly too light."}, "notes": ["A carrier's mass is the harmonic mean over directions.", "The distance to the next band is the least at one k-point, among the states within 0.1 eV of the edge.", "Values are capped at 50 mₑ. A heavier mass is only rough, and the interpolation's noise can make it far too light.", "The remaining notes are on the crystal's structure and ground state.", "The gap in r²SCAN is typically 20 to 30% too narrow, by our tests."], "values": {"electron_mass_mₑ": 0.43, "electron_masses_by_direction_mₑ": {"along a": 0.42, "along c": 0.42, "along b": 0.45}, "electron_density_of_states_mass_mₑ": 0.42, "effective_density_of_conduction_states_at_300_K_per_cm3": 6.8e+18, "conduction_bottom_at": "Γ", "distance_to_the_next_conduction_band_eV": 1.15, "hole_mass_mₑ": 1.9, "hole_masses_by_direction_mₑ": {"along b": 0.64, "along c": 49, "along a": "over 50"}, "hole_density_of_states_mass_mₑ": 7.2, "effective_density_of_valence_states_at_300_K_per_cm3": 4.8e+20, "valence_top_at": "Γ", "distance_to_the_next_valence_band_eV": 0.0}, "structure": {"cell": {"a": 6.531, "b": 7.513, "c": 11.588}, "sites": [["Sr", "4c", 0.12, 0.25, 0], ["Sr", "4d", 0.3829, 0.53, 0.25], ["As", "4c", 0.6211, 0.25, 0], ["O", "8e", 0.2245, 0.5756, 0.0298], ["O", "8e", 0.4641, 0.2313, 0.6167], ["Br", "4d", 0.0598, 0.8726, 0.25]], "relaxed_in": "r²SCAN", "starting_structure": "a guess, made by putting other elements into another crystal's structure, and relaxing or resizing it with learned potentials"}, "ground_state": {"method": "r²SCAN", "program": "dft", "energy_above_hull_meV_per_atom": 0, "magnetic_order": "none"}, "notes_on_the_results": {"notes": ["Holes, whose edge lies at Γ: 0.64 mₑ along b, 48.6 along c and 240 along a, with a harmonic mean of 1.90. Their density-of-states mass, with all bands and valleys, is 7.20 mₑ. At the edge's own wavevector, the next band lies 0.04 eV lower. Among the states within 0.1 eV of the edge, that vertical distance falls to zero."]}, "run_times": {"this_property": ["r²SCAN single point with band energies, 5 runs (32 atoms, 18 k-points): from 16 s (bands at 27 k-points) to 1.8 min (bands at 320 k-points) on 16 vCPUs (Intel Xeon), summing to 5.7 min.", "BoltzTraP2, band interpolation and Boltzmann transport (32 atoms, 5 bands, 402 irreducible k-points): 3 s on 4 vCPUs (AMD EPYC).", "Together these used 91 vCPU-minutes."]}}